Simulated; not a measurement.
{"formula": "Cu2ZnF8", "space_group": "P2_1/c", "property": "phonon spectrum", "method": {"name": "harmonic phonons by finite displacements in r²SCAN", "program": "The DFT code for the forces and phonopy 4.13 for the interpolation, with our own scripts for the force constants and sums", "known_error": "In our tests of r²SCAN on insulators without moments, the highest optical frequency at Γ, without any longitudinal shift, was typically 1.3% from the measured one (91 crystals) and the entropy at 298 K 1.2% (62), with nine in ten within about 6 and 4%, but one soft polar mode was 30% too low."}, "notes": ["The force constants are from frozen waves at 8 distinct wavevectors, on a superlattice that is at least 9 Å across.", "The LO–TO splitting is from Born charges and ε∞ found by perturbation theory with r²SCAN.", "On a superlattice under 10 Å across the displacements may be off by 5% or more, since it has few of the long waves on which they rest.", "The sums over the modes are given whether or not the crystal survives to each temperature, and leave out anharmonicity and thermal expansion.", "An instability between the calculated wavevectors could be missed, as could a weak one to a uniform strain.", "The Debye temperature is that of a Debye spectrum with the same mean frequency, and can lie far from the usual one, which rests on the sound waves.", "The dispersion's lines are in the reciprocal axes of the conventional cell, and run from Γ up to the wave that doubles the primitive cell. A point with * is interpolated, which is least sure for the lowest branches, and can make a real mode imaginary. At ζ = 0 the longitudinal modes have their shift for that direction. On a superlattice under 10 Å across, a low mode with * can be off by half or more, as one was in our test of HfVGe.", "Wavevectors q are in the reciprocal axes of the conventional cell.", "The remaining notes are on the crystal's structure and ground state.", "In our tests on oxides and fluorides of Cu or Ag that is beyond divalent, the gap in r²SCAN was typically 45 to 65% narrower than HSE06's, which may itself be too wide."], "structure": {"cell": {"a": 5.303, "b": 4.926, "c": 10.636, "beta": 108.76}, "sites": [["Cu", "4e", 0.3719, 0.2404, 0.3148], ["Zn", "2a", 0, 0, 0], ["F", "4e", 0.0859, 0.2029, 0.1736], ["F", "4e", 0.1715, 0.2224, 0.4193], ["F", "4e", 0.3413, 0.7154, 0.5452], ["F", "4e", 0.4293, 0.7493, 0.2884]], "relaxed_in": "r²SCAN", "starting_structure": "a guess, made by putting other elements into another crystal's structure, and relaxing or resizing it with learned potentials"}, "values": {"has_imaginary_modes": false, "highest_frequency_cm-1": 698, "optical_frequencies_at_gamma_cm-1": [52, 63, 65, 74, 81, 87, 87, 88, 88, 97, 125, 127, 131, 131, 142, 158, 159, 165, 166, 180, 180, 183, 197, 198, 209, 217, 223, 225, 237, 244, 277, 286, 289, 299, 305, 310, 315, 317, 320, 324, 325, 336, 342, 346, 347, 350, 360, 489, 494, 508, 517, 558, 565, 577, 579, 621, 631, 638, 653, 654, 662, 667, 698], "frequencies_at_zone_boundary_cm-1": {"q = (0, 0, 1/2)": [33, 33, 46, 46, 68, 68, 74, 74, 82, 82, 94, 94, 107, 107, 127, 127, 135, 135, 157, 157, 169, 169, 183, 183, 194, 194, 196, 196, 228, 228, 233, 233, 259, 259, 293, 293, 300, 300, 310, 310, 322, 322, 333, 333, 333, 333, 348, 348, 353, 353, 497, 497, 508, 508, 567, 567, 571, 571, 637, 637, 644, 644, 665, 665, 694, 694], "q = (1/2, 0, 0)": [36, 57, 59, 64, 70, 77, 90, 93, 97, 100, 101, 104, 122, 127, 128, 130, 137, 139, 146, 151, 158, 161, 167, 177, 183, 195, 207, 211, 220, 221, 232, 242, 261, 271, 296, 297, 300, 300, 301, 305, 314, 317, 319, 323, 329, 338, 338, 345, 352, 360, 490, 510, 523, 540, 557, 565, 565, 577, 614, 632, 637, 652, 661, 667, 672, 698], "q = (1/2, 0, 1/2)": [43, 43, 75, 75, 81, 81, 83, 83, 100, 100, 103, 103, 126, 126, 127, 127, 136, 136, 150, 150, 154, 154, 176, 176, 187, 187, 207, 207, 224, 224, 234, 234, 266, 266, 297, 297, 300, 300, 304, 304, 314, 314, 324, 324, 329, 329, 344, 344, 355, 355, 505, 505, 524, 524, 558, 558, 570, 570, 636, 636, 644, 644, 662, 662, 684, 684], "q = (0, 1/2, 0)": [46, 46, 64, 64, 74, 74, 77, 77, 91, 91, 94, 94, 104, 104, 117, 117, 148, 148, 160, 160, 164, 164, 182, 182, 198, 198, 212, 212, 222, 222, 241, 241, 254, 254, 298, 298, 302, 302, 309, 309, 318, 318, 330, 330, 342, 342, 345, 345, 359, 359, 495, 495, 510, 510, 562, 562, 580, 580, 626, 626, 644, 644, 657, 657, 678, 678], "q = (0, 1/2, 1/2)": [48, 48, 62, 62, 81, 81, 84, 84, 85, 85, 94, 94, 97, 97, 125, 125, 147, 147, 148, 148, 172, 172, 178, 178, 205, 205, 209, 209, 225, 225, 232, 232, 262, 262, 300, 300, 305, 305, 306, 306, 319, 319, 322, 322, 338, 338, 350, 350, 356, 356, 494, 494, 512, 512, 565, 565, 572, 572, 640, 640, 643, 643, 660, 660, 671, 671], "q = (1/2, 1/2, 0)": [67, 67, 77, 77, 87, 87, 94, 94, 103, 103, 115, 115, 119, 119, 126, 126, 137, 137, 145, 145, 164, 164, 184, 184, 192, 192, 220, 220, 226, 226, 233, 233, 263, 263, 292, 292, 306, 306, 308, 308, 313, 313, 324, 324, 329, 329, 341, 341, 346, 346, 500, 500, 534, 534, 558, 558, 571, 571, 623, 623, 643, 643, 661, 661, 677, 677], "q = (1/2, 1/2, 1/2)": [67, 67, 80, 80, 87, 87, 93, 93, 98, 98, 113, 113, 120, 120, 123, 123, 139, 139, 152, 152, 168, 168, 178, 178, 198, 198, 209, 209, 231, 231, 231, 231, 263, 263, 292, 292, 306, 306, 311, 311, 318, 318, 322, 322, 329, 329, 337, 337, 345, 345, 514, 514, 515, 515, 557, 557, 570, 570, 638, 638, 643, 643, 662, 662, 669, 669]}, "dispersion_cm-1": {"(ζ, 0, 0)": {"ζ = 0": [0, 0, 0, 52, 63, 65, 74, 81, 87, 87, 88, 93, 97, 125, 127, 131, 131, 142, 158, 159, 165, 175, 180, 183, 185, 197, 198, 210, 217, 225, 232, 237, 244, 278, 286, 289, 299, 305, 310, 315, 317, 320, 324, 329, 336, 343, 346, 347, 350, 360, 489, 494, 508, 518, 558, 565, 577, 580, 621, 638, 646, 653, 662, 667, 689, 698], "ζ = 1/4*": [30, 39, 48, 67, 76, 76, 78, 80, 87, 93, 100, 102, 108, 120, 122, 132, 135, 142, 152, 155, 163, 170, 173, 175, 188, 189, 204, 205, 225, 227, 234, 236, 254, 269, 292, 295, 298, 304, 306, 311, 315, 319, 321, 329, 333, 334, 344, 348, 353, 355, 498, 503, 509, 524, 558, 566, 570, 571, 635, 637, 644, 645, 663, 664, 682, 694], "ζ = 1/2": [36, 57, 59, 64, 70, 77, 90, 93, 97, 100, 101, 104, 122, 127, 128, 130, 137, 139, 146, 151, 158, 161, 167, 177, 183, 195, 207, 211, 220, 221, 232, 242, 261, 271, 296, 297, 300, 300, 301, 305, 314, 317, 319, 323, 329, 338, 338, 345, 352, 360, 490, 510, 523, 540, 557, 565, 565, 577, 614, 632, 637, 652, 661, 667, 672, 698]}, "(0, ζ, 0)": {"ζ = 0": [0, 0, 0, 52, 63, 65, 74, 82, 87, 87, 88, 88, 105, 125, 127, 131, 137, 147, 158, 159, 165, 166, 180, 180, 183, 198, 203, 209, 218, 223, 225, 237, 263, 277, 286, 289, 301, 305, 310, 315, 320, 324, 325, 330, 342, 346, 347, 350, 356, 361, 489, 494, 509, 517, 558, 565, 577, 579, 621, 631, 638, 654, 655, 662, 669, 698], "ζ = 1/4*": [23, 35, 54, 58, 66, 70, 77, 82, 84, 86, 90, 95, 102, 117, 118, 126, 144, 147, 156, 162, 162, 169, 178, 185, 193, 199, 205, 214, 216, 226, 230, 232, 260, 270, 290, 293, 305, 305, 310, 312, 316, 319, 327, 333, 340, 344, 345, 352, 354, 361, 491, 495, 509, 514, 560, 564, 578, 580, 622, 629, 639, 651, 655, 660, 671, 691], "ζ = 1/2": [46, 46, 64, 64, 74, 74, 77, 77, 91, 91, 94, 94, 104, 104, 117, 117, 148, 148, 160, 160, 164, 164, 182, 182, 198, 198, 212, 212, 222, 222, 241, 241, 254, 254, 298, 298, 302, 302, 309, 309, 318, 318, 330, 330, 342, 342, 345, 345, 359, 359, 495, 495, 510, 510, 562, 562, 580, 580, 626, 626, 644, 644, 657, 657, 678, 678]}, "(0, 0, ζ)": {"ζ = 0": [0, 0, 0, 52, 63, 65, 74, 81, 87, 87, 88, 94, 97, 126, 127, 131, 131, 142, 158, 159, 165, 167, 180, 183, 189, 197, 198, 209, 217, 225, 235, 237, 244, 278, 286, 289, 299, 305, 310, 317, 317, 320, 324, 326, 336, 342, 346, 347, 351, 360, 489, 494, 508, 518, 558, 565, 577, 580, 621, 638, 645, 653, 662, 667, 690, 698], "ζ = 1/4*": [17, 24, 40, 47, 65, 65, 71, 77, 85, 89, 89, 96, 97, 123, 126, 132, 134, 135, 157, 157, 166, 170, 178, 185, 191, 195, 196, 204, 221, 227, 234, 236, 248, 271, 288, 295, 297, 303, 309, 314, 320, 322, 324, 329, 335, 340, 347, 348, 350, 357, 493, 495, 507, 515, 561, 567, 574, 576, 627, 638, 644, 650, 663, 666, 691, 697], "ζ = 1/2": [33, 33, 46, 46, 68, 68, 74, 74, 82, 82, 94, 94, 107, 107, 127, 127, 135, 135, 157, 157, 169, 169, 183, 183, 194, 194, 196, 196, 228, 228, 233, 233, 259, 259, 293, 293, 300, 300, 310, 310, 322, 322, 333, 333, 333, 333, 348, 348, 353, 353, 497, 497, 508, 508, 567, 567, 571, 571, 637, 637, 644, 644, 665, 665, 694, 694]}}, "density_of_states": {"bin_width_cm-1": 40, "percent_of_modes": [1, 8, 12, 10, 9, 8, 4, 12, 12, 0, 0, 0, 5, 2, 5, 3, 8, 1]}, "mean_frequency_cm-1": 297, "mean_frequency_by_element_cm-1": {"Cu": 286, "Zn": 185, "F": 314}, "debye_temperature_of_the_mean_frequency_K": 571, "widest_gap_cm-1": 128, "branch_groups": [{"branches": 50, "range_cm-1": [0, 361], "kinetic_energy_percent": {"F": 70, "Cu": 18, "Zn": 12}}, {"branches": 4, "range_cm-1": [489, 540], "kinetic_energy_percent": {"F": 98}}, {"branches": 4, "range_cm-1": [557, 580], "kinetic_energy_percent": {"F": 98}}, {"branches": 8, "range_cm-1": [614, 698], "kinetic_energy_percent": {"F": 63, "Cu": 37}}], "zero_point_energy_meV_per_atom": 55.3, "vibrational_free_energy_meV_per_atom": {"50 K": 55, "100 K": 52, "200 K": 40, "298 K": 18, "600 K": -85, "1000 K": -279}, "vibrational_entropy_J_per_K_mol_atoms": {"50 K": 2.4, "100 K": 7.5, "200 K": 17.0, "298 K": 24.5, "600 K": 40.1, "1000 K": 52.4}, "isochoric_heat_capacity_J_per_K_mol_atoms": {"50 K": 4.6, "100 K": 10.3, "200 K": 17.1, "298 K": 20.4, "600 K": 23.6, "1000 K": 24.4}, "isochoric_specific_heat_at_298_K_J_per_g_K": 0.651, "mean_on_site_force_constant_N_per_m": {"Cu": 498, "Zn": 167, "F": 150}, "rms_displacement_along_one_axis_at_298_K_Å": {"Cu": 0.101, "Zn": 0.104, "F": 0.135}, "rms_displacement_along_one_axis_at_0_K_Å": {"Cu": 0.043, "Zn": 0.045, "F": 0.068}, "rms_displacement_by_axis_at_298_K_Å": {"Cu": {"a": 0.097, "b": 0.11, "c": 0.095}, "Zn": {"a": 0.095, "b": 0.122, "c": 0.092}, "F": {"a": 0.127, "b": 0.151, "c": 0.125}}}, "ground_state": {"method": "r²SCAN", "program": "dft", "energy_above_hull_meV_per_atom": 94, "magnetic_order": "none"}, "notes_on_the_results": {"notes": ["The optical frequencies at Γ are without the shift of the longitudinal modes, which takes none above the highest.", "The zone's boundary is listed only where a wave doubles the cell. The softest mode there has 50% of its kinetic energy on F, 34% on Cu and 16% on Zn, and moves the atoms mostly along b. F moves furthest."]}, "run_times": {"this_property": ["r²SCAN single point, 159 runs: from 20 s (22 atoms, 256 k-points) to 96 s (44 atoms, 128 k-points) on 16 vCPUs, summing to 2.9 h.", "r²SCAN DFPT permittivity and Born charges with their ground state (22 atoms, 105 k-points, further k-points of its own for the field's response): 50 s on 16 vCPUs (AMD EPYC).", "phonopy, phonon spectrum and thermal properties from given force constants (22 atoms): 8 s on 4 vCPUs (AMD EPYC).", "phonopy, phonon density of states from given force constants (22 atoms): 5 s on 4 vCPUs (AMD EPYC).", "phonopy, phonon dispersion from given force constants (22 atoms): 2 s on 4 vCPUs (AMD EPYC).", "Together these used 46 vCPU-hours."]}}